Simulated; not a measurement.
{"material": "Fm-3m NaCl(110) on Ibam Ba₂ZnAs₂(010)", "family": "junctions of semiconductors and insulators", "design": {"substrate": "Ba2ZnAs2", "film": "NaCl", "fit": 1}, "method": "One abrupt interface between two stoichiometric slabs in vacuum, at 0 K, with the film strained to the substrate. Indices are on the axes of each space group's standard setting. Each crystal was relaxed beforehand in r²SCAN+rVV10 in VASP. The learned potential PET-MAD ranked its faces and endings, and with D3 chose the arrangement, and but for magnetic metals and some other magnets set the film's thinning and inner displacements and each slab's far face, which DFT holds as they are. r²SCAN+rVV10 in our DFT code (PAW, 480 eV, dipole correction) relaxed up to 6 Å on each side of the interface, and the same atoms of each slab alone, for up to three pairs of endings. The values are those of the pair with the highest work of separation less the cost of its two cuts, which is the potential's less what the bare slabs gain in DFT. Band edges are those of the unstrained bulk crystals in HSE06, plus any spin–orbit shift from r²SCAN in VASP, lined up by the atoms' potentials in each slab's middle, and followed to the interface along any field there.", "check_against_measurements": {"summary": "The valence offsets were compared with published measurements on 103 pairs, whatever face was measured, and the conduction offsets on 40, many of them derived from measured gaps. They were 0.91 and 0.93 eV off (root mean square). Half of the valence offsets were within 0.38 eV, but 19 missed by over 1 eV, and the worst by 3.9 eV. Sorted afterwards, those with a face that is said to be made neutral by a partly filled plane, or with a warning of a field, did no better than predicting no change, and those with a gap of over 6 eV were about 1.2 eV off. The work and the dipole are unchecked. About a fifth of the library was added after this comparison: most of its magnets, ordered alloys and semimetals, every crystal of over 24 atoms, and those with Pr, Nd or a noble gas.", "properties": {"valence offset": {"bar": "missed, with a mean error in a change of 0.92 eV, against a bar of 0.35 and 1.76 for predicting no change", "least_change_taken_as_resolved": "0.95 eV"}, "conduction offset": {"bar": "missed, with a mean error in a change of 0.70 eV, against a bar of 0.35 and 1.42 for predicting no change", "least_change_taken_as_resolved": "0.95 eV"}}}, "known_limit": "Our DFT code often warns that a k-mesh, which is shifted off Γ, lacks the crystal's symmetry. For 107 bulk crystals with that warning, the HSE06 gaps were within 0.1 eV of VASP's. Its effect on the slabs is untested.", "warnings": ["Nothing tests how far the two crystals would react in time, or whether this interface could be grown. Other faces, endings or oxygen contents can give very different values."], "caution": "Some of these results are doubtful; see the notes after them.", "substrate": {"formula": "Ba2ZnAs2", "space_group": "Ibam", "lattice_lengths_A": [6.881, 13.437, 6.543], "face": "(010)", "cells_in_the_ending": 1, "outer_planes_before_relaxing": "Ba₂, As₂ at 0.4 Å, Zn₂ at 1.9 Å", "on_the_relaxed_bare_face": "each element's outermost atom lies at a depth of 0.0 Å for Ba, 0.4 Å for As and 1.9 Å for Zn", "hse06_gap_eV": 1.12, "r2scan_rvv10_gap_without_spin_orbit_coupling_eV": 0.87, "spin_orbit_coupling_included": true, "bare_ionisation_energy_eV": 2.95, "bare_electron_affinity_eV": 1.83}, "film": {"formula": "NaCl", "space_group": "Fm-3m", "lattice_lengths_A": [5.551, 5.551, 5.551], "face": "(110)", "cells_in_the_ending": 1, "outer_planes_before_relaxing": "NaCl, NaCl at 2.0 Å", "on_the_relaxed_bare_face": "each element's outermost atom lies at a depth of 0.0 Å for Cl and 0.2 Å for Na", "note": "The lattice lengths are the unstrained crystal's, and the bare levels the strained film's.", "hse06_gap_eV": 6.69, "r2scan_rvv10_gap_without_spin_orbit_coupling_eV": 6.02, "spin_orbit_coupling_included": false, "bare_ionisation_energy_eV": 7.75, "bare_electron_affinity_eV": 1.06}, "fit": "6 cells of NaCl(110) on 3 of Ba₂ZnAs₂(010), with [1-1-2] along [100], in 135.1 Å² and 240 atoms; the film is strained by +2.1% and +1.2% in the plane and −1.2% along its normal", "values": {"valence_offset_eV": -4.48, "conduction_offset_eV": 1.09, "work_of_separation_J_per_m2": 0.49, "shortest_distance_across_A": 2.83, "interface_dipole_eV": 0.32, "alignment": "straddling (type I), with the lower conduction edge in Ba₂ZnAs₂ and the higher valence edge in Ba₂ZnAs₂"}, "standard_errors": {}, "definitions": {"valence_offset_eV": "The film's valence edge less the substrate's.", "conduction_offset_eV": "The film's conduction edge less the substrate's.", "work_of_separation_J_per_m2": "The energy to part the interface into two relaxed slabs, with the film still strained.", "shortest_distance_across_A": "The shortest distance between an atom of the substrate and one of the film.", "interface_dipole_eV": "How far joining raises the film's levels against the substrate's, from where a common vacuum level puts them."}, "search": ["the learned potential PET-MAD, with D3's dispersion, relaxed 32 placings, and has a work of separation of 0.59 J/m² for this one", "Ba₂ZnAs₂ ends, before relaxing and in one cell of its face, in Ba₂, As₂ at 0.4 Å, Zn₂ at 1.9 Å", "NaCl ends, before relaxing and in one cell of its face, in NaCl, NaCl at 2.0 Å"], "other_endings": [], "bonding": "shortest distance across 2.83 Å (Na–As, the film's atom first); contacts within 1.17 times their covalent radii and 0.7 Å of both atoms' shortest: Na–As 3.7 per nm² at 2.83–3.21 Å, Cl–Ba 5.9 per nm² at 3.12–3.45 Å, Na–Ba 2.2 per nm² at 3.64–3.70 Å", "structure": {"cell_A": [[0.0, 6.881, 0.0], [-19.629, 0.0, 0.0], [0.0, 0.0, 57.6]], "symbols": "Ba Ba As As Zn Zn As As Ba Ba Ba Ba As As Zn Zn As As Ba Ba Ba Ba As As Zn Zn As As Ba Ba Ba Ba As As Zn Zn As As Ba Ba Ba Ba As As Zn Zn As As Ba Ba Ba Ba As As Zn Zn As As Ba Ba Ba Ba As As Zn Zn As As Ba Ba Ba Ba As As Zn Zn As As Ba Ba Ba Ba As As Zn Zn As As Ba Ba Ba Ba As As Zn Zn As As Ba Ba Ba Ba As As Zn Zn As As Ba Ba Ba Ba As As Zn Zn As As Ba Ba Na Cl Na Cl Na Cl Na Cl Na Cl Na Cl Na Cl Na Cl Na Cl Na Cl Na Cl Na Cl Na Cl Na Cl Na Cl Na Cl Na Cl Na Cl Na Cl Na Cl Na Cl Na Cl Na Cl Na Cl Na Cl Na Cl Na Cl Na Cl Na Cl Na Cl Na Cl Na Cl Na Cl Na Cl Na Cl Na Cl Na Cl Na Cl Na Cl Na Cl Na Cl Na Cl Na Cl Na Cl Na Cl Na Cl Na Cl Na Cl Na Cl Na Cl Na Cl Na Cl Na Cl Na Cl Na Cl Na Cl Na Cl Na Cl Na Cl Na Cl", "substrate_atoms": 120, "positions_from_the_learned_potential_A": [[-13.09, 5.43, 6.81], [-9.81, 1.46, 6.81], [-9.82, 4.83, 7.26], [-6.54, 2.06, 7.26], [-11.45, 3.45, 8.71], [-8.18, 3.45, 8.71], [-9.81, 2.05, 10.09], [-13.09, 4.84, 10.09], [-6.54, 1.34, 10.55], [-9.82, 5.55, 10.55], [-9.81, 2.1, 13.5], [-13.09, 4.78, 13.5], [-6.54, 1.39, 13.92], [-9.81, 5.5, 13.92], [-8.18, 6.88, 15.36], [-11.45, 6.88, 15.36], [-13.09, 5.5, 16.81], [-9.81, 1.39, 16.81], [-9.81, 4.78, 17.23], [-6.54, 2.1, 17.23], [-13.09, 5.54, 20.21], [-9.81, 1.34, 20.21], [-9.81, 4.83, 20.64], [-6.54, 2.06, 20.64], [-11.45, 3.44, 22.08], [-8.18, 3.44, 22.08], [-9.81, 2.06, 23.53], [-13.09, 4.83, 23.53], [-6.54, 1.34, 23.95], [-9.81, 5.54, 23.95], [-9.84, 2.25, 26.87], [-13.09, 4.85, 26.95], [-6.45, 1.46, 27.31], [-9.83, 5.69, 27.27], [-8.14, 0.16, 28.64], [-11.47, 0.18, 28.74], [-13.02, 5.61, 30.22], [-9.74, 1.59, 30.09], [-9.77, 5.13, 30.62], [-6.56, 2.19, 30.64], [-6.54, 5.43, 6.81], [-3.27, 1.46, 6.81], [-3.28, 4.83, 7.26], [-0.0, 2.06, 7.26], [-4.9, 3.45, 8.71], [-1.64, 3.45, 8.71], [-3.27, 2.05, 10.09], [-6.54, 4.84, 10.09], [-0.0, 1.34, 10.55], [-3.27, 5.55, 10.55], [-3.27, 2.1, 13.5], [-6.54, 4.78, 13.5], [-0.0, 1.39, 13.92], [-3.27, 5.5, 13.92], [-1.64, 6.88, 15.36], [-4.91, 6.88, 15.36], [-6.54, 5.5, 16.81], [-3.27, 1.39, 16.81], [-3.27, 4.78, 17.23], [-0.0, 2.1, 17.23], [-6.54, 5.54, 20.21], [-3.27, 1.34, 20.21], [-3.27, 4.83, 20.64], [-0.0, 2.06, 20.64], [-4.91, 3.44, 22.08], [-1.64, 3.44, 22.08], [-3.27, 2.06, 23.53], [-6.54, 4.83, 23.53], [-0.0, 1.34, 23.95], [-3.27, 5.54, 23.95], [-3.25, 2.01, 26.9], [-6.56, 4.79, 26.87], [-0.03, 1.21, 27.35], [-3.3, 5.35, 27.3], [-1.69, 6.69, 28.75], [-4.89, 6.82, 28.76], [-6.58, 5.54, 30.05], [-3.3, 1.11, 30.27], [-3.27, 4.5, 30.53], [-0.01, 1.72, 30.71], [-0.0, 5.43, 6.81], [-16.36, 1.46, 6.81], [-16.36, 4.83, 7.26], [-13.09, 2.06, 7.26], [-17.99, 3.45, 8.71], [-14.72, 3.45, 8.71], [-16.36, 2.05, 10.09], [-0.0, 4.84, 10.09], [-13.09, 1.34, 10.55], [-16.36, 5.55, 10.55], [-16.36, 2.1, 13.5], [-19.63, 4.78, 13.5], [-13.09, 1.39, 13.92], [-16.36, 5.5, 13.92], [-14.72, 6.88, 15.36], [-17.99, 6.88, 15.36], [-19.63, 5.5, 16.81], [-16.36, 1.39, 16.81], [-16.36, 4.78, 17.23], [-13.09, 2.1, 17.23], [-19.63, 5.54, 20.21], [-16.36, 1.34, 20.21], [-16.36, 4.83, 20.64], [-13.09, 2.06, 20.64], [-17.99, 3.44, 22.08], [-14.72, 3.44, 22.08], [-16.36, 2.06, 23.53], [-19.63, 4.83, 23.53], [-13.09, 1.34, 23.95], [-16.36, 5.54, 23.95], [-16.36, 2.09, 26.96], [-19.61, 4.65, 26.9], [-13.14, 1.48, 27.37], [-16.31, 5.46, 27.38], [-14.71, 0.03, 28.85], [-17.97, 6.76, 28.74], [-0.06, 5.26, 30.15], [-16.39, 1.35, 30.22], [-16.38, 4.87, 30.81], [-13.07, 2.15, 30.77], [-16.4, 4.81, 50.6], [-18.04, 2.51, 50.79], [-16.4, 1.37, 48.91], [-18.04, 5.96, 48.82], [-16.41, 4.81, 46.87], [-18.04, 2.51, 46.91], [-0.04, 3.66, 44.96], [-14.77, 3.66, 44.96], [-16.4, 4.81, 43.02], [-18.04, 2.51, 43.02], [-16.4, 1.37, 41.08], [-18.04, 5.95, 41.08], [-16.4, 4.81, 39.14], [-18.04, 2.51, 39.14], [-16.39, 1.39, 37.24], [-14.78, 3.66, 37.21], [-16.33, 4.87, 35.35], [-17.94, 2.7, 35.18], [-16.3, 1.42, 33.3], [-14.74, 3.61, 33.24], [-0.05, 0.22, 50.6], [-1.68, 4.81, 50.79], [-0.04, 3.66, 48.91], [-1.68, 1.37, 48.82], [-0.05, 0.22, 46.87], [-1.68, 4.81, 46.91], [-3.32, 5.95, 44.96], [-18.04, 5.95, 44.96], [-0.04, 0.22, 43.02], [-1.68, 4.81, 43.02], [-0.04, 3.66, 41.08], [-1.68, 1.37, 41.08], [-0.04, 0.22, 39.14], [-1.68, 4.81, 39.14], [-0.02, 3.73, 37.24], [-18.05, 6.01, 37.18], [-19.55, 0.47, 35.33], [-1.74, 5.24, 35.11], [-19.57, 4.3, 33.48], [-17.79, 6.15, 33.42], [-6.59, 4.81, 50.6], [-8.22, 2.51, 50.79], [-6.58, 1.37, 48.91], [-8.22, 5.96, 48.82], [-6.59, 4.81, 46.87], [-8.22, 2.51, 46.91], [-9.86, 3.66, 44.96], [-4.95, 3.66, 44.96], [-6.59, 4.81, 43.02], [-8.22, 2.51, 43.02], [-6.59, 1.37, 41.08], [-8.22, 5.95, 41.08], [-6.59, 4.81, 39.14], [-8.22, 2.51, 39.14], [-6.57, 1.25, 37.21], [-4.94, 3.67, 37.17], [-6.75, 4.44, 35.37], [-8.24, 2.19, 35.32], [-6.21, 6.11, 32.81], [-4.96, 3.72, 33.13], [-3.32, 2.52, 50.6], [-4.95, 0.22, 50.79], [-3.31, 5.96, 48.91], [-4.95, 3.66, 48.82], [-3.32, 2.51, 46.87], [-4.95, 0.22, 46.91], [-6.59, 1.37, 44.96], [-1.68, 1.37, 44.96], [-3.32, 2.51, 43.02], [-4.95, 0.22, 43.02], [-3.32, 5.95, 41.08], [-4.95, 3.66, 41.08], [-3.32, 2.51, 39.14], [-4.95, 0.22, 39.14], [-3.34, 6.05, 37.2], [-1.69, 1.5, 37.13], [-3.32, 2.79, 35.22], [-4.96, 0.25, 35.01], [-2.97, 0.07, 33.22], [-1.32, 2.04, 33.46], [-9.86, 0.22, 50.6], [-11.49, 4.81, 50.79], [-9.85, 3.66, 48.91], [-11.5, 1.37, 48.82], [-9.86, 0.22, 46.87], [-11.49, 4.81, 46.91], [-13.13, 5.95, 44.96], [-8.22, 5.95, 44.96], [-9.86, 0.22, 43.02], [-11.49, 4.81, 43.02], [-9.86, 3.66, 41.08], [-11.49, 1.37, 41.08], [-9.86, 0.22, 39.14], [-11.49, 4.81, 39.14], [-9.88, 3.57, 37.27], [-8.23, 5.84, 37.19], [-9.95, 0.02, 35.33], [-11.61, 4.66, 35.24], [-9.99, 3.1, 33.71], [-8.62, 5.37, 33.47], [-13.13, 2.52, 50.6], [-14.76, 0.22, 50.79], [-13.13, 5.96, 48.91], [-14.77, 3.66, 48.82], [-13.13, 2.51, 46.87], [-14.77, 0.22, 46.91], [-16.4, 1.37, 44.96], [-11.49, 1.37, 44.96], [-13.13, 2.51, 43.02], [-14.77, 0.22, 43.02], [-13.13, 5.95, 41.08], [-14.77, 3.66, 41.08], [-13.13, 2.51, 39.14], [-14.77, 0.22, 39.14], [-13.14, 5.93, 37.26], [-11.51, 1.31, 37.2], [-13.2, 2.44, 35.37], [-14.76, 0.2, 35.22], [-13.16, 5.84, 33.28], [-11.74, 1.21, 33.44]], "relaxed_positions_A": [[-13.09, 5.43, 6.81], [-9.81, 1.46, 6.81], [-9.82, 4.83, 7.26], [-6.54, 2.06, 7.26], [-11.45, 3.45, 8.71], [-8.18, 3.45, 8.71], [-9.81, 2.05, 10.09], [-13.09, 4.84, 10.09], [-6.54, 1.34, 10.55], [-9.82, 5.55, 10.55], [-9.81, 2.1, 13.5], [-13.09, 4.78, 13.5], [-6.54, 1.39, 13.92], [-9.81, 5.5, 13.92], [-8.18, 6.88, 15.36], [-11.45, 6.88, 15.36], [-13.09, 5.5, 16.81], [-9.81, 1.39, 16.81], [-9.81, 4.78, 17.23], [-6.54, 2.1, 17.23], [-13.09, 5.54, 20.21], [-9.81, 1.34, 20.21], [-9.81, 4.83, 20.64], [-6.54, 2.06, 20.64], [-11.45, 3.44, 22.08], [-8.18, 3.44, 22.08], [-9.81, 2.06, 23.53], [-13.09, 4.83, 23.53], [-6.54, 1.34, 23.95], [-9.81, 5.54, 23.95], [-9.85, 2.24, 26.91], [-13.09, 4.86, 26.98], [-6.47, 1.49, 27.31], [-9.84, 5.69, 27.3], [-8.14, 0.17, 28.67], [-11.48, 0.18, 28.78], [-13.03, 5.6, 30.27], [-9.74, 1.63, 30.15], [-9.77, 5.12, 30.59], [-6.54, 2.21, 30.59], [-6.54, 5.43, 6.81], [-3.27, 1.46, 6.81], [-3.28, 4.83, 7.26], [-0.0, 2.06, 7.26], [-4.9, 3.45, 8.71], [-1.64, 3.45, 8.71], [-3.27, 2.05, 10.09], [-6.54, 4.84, 10.09], [-0.0, 1.34, 10.55], [-3.27, 5.55, 10.55], [-3.27, 2.1, 13.5], [-6.54, 4.78, 13.5], [0.0, 1.39, 13.92], [-3.27, 5.5, 13.92], [-1.64, 6.88, 15.36], [-4.91, 6.88, 15.36], [-6.54, 5.5, 16.81], [-3.27, 1.39, 16.81], [-3.27, 4.78, 17.23], [0.0, 2.1, 17.23], [-6.54, 5.54, 20.21], [-3.27, 1.34, 20.21], [-3.27, 4.83, 20.64], [0.0, 2.06, 20.64], [-4.91, 3.44, 22.08], [-1.64, 3.44, 22.08], [-3.27, 2.06, 23.53], [-6.54, 4.83, 23.53], [0.0, 1.34, 23.95], [-3.27, 5.54, 23.95], [-3.25, 2.0, 26.91], [-6.57, 4.82, 26.87], [-0.03, 1.23, 27.37], [-3.3, 5.37, 27.28], [-1.7, 6.7, 28.77], [-4.91, 6.84, 28.75], [-6.58, 5.55, 30.06], [-3.31, 1.12, 30.3], [-3.32, 4.52, 30.47], [-0.04, 1.76, 30.67], [-0.0, 5.43, 6.81], [-16.36, 1.46, 6.81], [-16.36, 4.83, 7.26], [-13.09, 2.06, 7.26], [-17.99, 3.45, 8.71], [-14.72, 3.45, 8.71], [-16.36, 2.05, 10.09], [-0.0, 4.84, 10.09], [-13.09, 1.34, 10.55], [-16.36, 5.55, 10.55], [-16.36, 2.1, 13.5], [-19.63, 4.78, 13.5], [-13.09, 1.39, 13.92], [-16.36, 5.5, 13.92], [-14.72, 6.88, 15.36], [-17.99, 6.88, 15.36], [-19.63, 5.5, 16.81], [-16.36, 1.39, 16.81], [-16.36, 4.78, 17.23], [-13.09, 2.1, 17.23], [-19.63, 5.54, 20.21], [-16.36, 1.34, 20.21], [-16.36, 4.83, 20.64], [-13.09, 2.06, 20.64], [-17.99, 3.44, 22.08], [-14.72, 3.44, 22.08], [-16.36, 2.06, 23.53], [-19.63, 4.83, 23.53], [-13.09, 1.34, 23.95], [-16.36, 5.54, 23.95], [-16.37, 2.09, 26.99], [-19.62, 4.68, 26.94], [-13.14, 1.49, 27.39], [-16.32, 5.47, 27.4], [-14.72, 0.04, 28.87], [-17.98, 6.77, 28.78], [-0.08, 5.25, 30.22], [-16.41, 1.38, 30.26], [-16.37, 4.87, 30.8], [-13.08, 2.15, 30.77], [-16.4, 4.81, 50.64], [-18.03, 2.51, 50.83], [-16.4, 1.37, 48.95], [-18.04, 5.95, 48.86], [-16.4, 4.8, 46.91], [-18.04, 2.51, 46.95], [-0.04, 3.66, 45.0], [-14.76, 3.66, 45.0], [-16.4, 4.8, 43.06], [-18.04, 2.51, 43.06], [-16.4, 1.36, 41.12], [-18.04, 5.95, 41.12], [-16.4, 4.8, 39.18], [-18.04, 2.51, 39.18], [-16.39, 1.39, 37.23], [-14.77, 3.65, 37.27], [-16.32, 4.84, 35.35], [-17.93, 2.68, 35.24], [-16.32, 1.41, 33.32], [-14.75, 3.61, 33.31], [-0.04, 0.22, 50.64], [-1.68, 4.8, 50.83], [-0.04, 3.66, 48.95], [-1.68, 1.36, 48.86], [-0.05, 0.22, 46.91], [-1.68, 4.8, 46.95], [-3.31, 5.95, 45.0], [-18.04, 5.95, 45.0], [-0.04, 0.21, 43.06], [-1.68, 4.8, 43.06], [-0.04, 3.66, 41.12], [-1.68, 1.36, 41.12], [-0.04, 0.21, 39.18], [-1.68, 4.8, 39.18], [-0.04, 3.75, 37.18], [-18.03, 6.0, 37.25], [-19.52, 0.45, 35.33], [-1.71, 5.21, 35.16], [-19.65, 4.36, 33.3], [-17.78, 6.11, 33.49], [-6.59, 4.81, 50.64], [-8.22, 2.51, 50.83], [-6.58, 1.37, 48.95], [-8.22, 5.95, 48.86], [-6.59, 4.8, 46.91], [-8.22, 2.51, 46.95], [-9.86, 3.66, 45.0], [-4.95, 3.66, 45.0], [-6.59, 4.8, 43.06], [-8.22, 2.51, 43.06], [-6.59, 1.36, 41.12], [-8.22, 5.95, 41.12], [-6.59, 4.8, 39.18], [-8.22, 2.51, 39.18], [-6.56, 1.25, 37.2], [-4.93, 3.67, 37.22], [-6.72, 4.45, 35.36], [-8.27, 2.2, 35.39], [-6.21, 6.15, 32.8], [-4.92, 3.79, 33.19], [-3.32, 2.51, 50.64], [-4.95, 0.22, 50.83], [-3.31, 5.95, 48.95], [-4.95, 3.66, 48.86], [-3.32, 2.51, 46.91], [-4.95, 0.22, 46.95], [-6.59, 1.36, 45.0], [-1.68, 1.36, 45.0], [-3.31, 2.51, 43.06], [-4.95, 0.21, 43.06], [-3.31, 5.95, 41.12], [-4.95, 3.66, 41.12], [-3.31, 2.51, 39.18], [-4.95, 0.21, 39.18], [-3.34, 6.06, 37.18], [-1.69, 1.49, 37.19], [-3.3, 2.8, 35.21], [-4.95, 0.26, 35.05], [-2.96, 0.05, 33.2], [-1.29, 2.01, 33.51], [-9.86, 0.22, 50.64], [-11.49, 4.8, 50.83], [-9.85, 3.66, 48.95], [-11.49, 1.36, 48.86], [-9.86, 0.22, 46.91], [-11.49, 4.8, 46.95], [-13.13, 5.95, 45.0], [-8.22, 5.95, 45.0], [-9.86, 0.21, 43.06], [-11.49, 4.8, 43.06], [-9.86, 3.66, 41.12], [-11.49, 1.36, 41.12], [-9.86, 0.21, 39.18], [-11.49, 4.8, 39.18], [-9.88, 3.56, 37.24], [-8.22, 5.84, 37.24], [-9.95, 0.0, 35.32], [-11.58, 4.63, 35.27], [-9.9, 2.99, 33.54], [-8.6, 5.34, 33.5], [-13.13, 2.51, 50.64], [-14.76, 0.22, 50.83], [-13.12, 5.95, 48.95], [-14.77, 3.66, 48.86], [-13.13, 2.51, 46.91], [-14.76, 0.22, 46.95], [-16.4, 1.36, 45.0], [-11.49, 1.36, 45.0], [-13.13, 2.51, 43.06], [-14.76, 0.21, 43.06], [-13.13, 5.95, 41.12], [-14.76, 3.66, 41.12], [-13.13, 2.51, 39.18], [-14.76, 0.21, 39.18], [-13.13, 5.92, 37.24], [-11.52, 1.3, 37.26], [-13.21, 2.44, 35.38], [-14.75, 0.19, 35.28], [-13.14, 5.81, 33.3], [-11.75, 1.19, 33.5]], "largest_force_eV_per_A": 0.053}, "notes_on_the_results": {"warnings": ["The joined cell has rearranged, moving an atom of Na in NaCl by 2.2 Å, and another search could end elsewhere."]}, "run_times": ["structure search with the learned potential PET-MAD and D3 (240 atoms): 409 s on 16 vCPUs (AMD EPYC).", "r²SCAN+rVV10 potentials and edges of a bulk crystal in our DFT code, 2 runs (2 to 10 atoms): 4 to 11 s each on 16 vCPUs (AMD EPYC).", "HSE06 band edges of a bulk crystal in our DFT code, 2 runs (2 to 10 atoms): 5 to 13 s each on 16 vCPUs (AMD EPYC, Intel Xeon).", "r²SCAN+rVV10 relaxation of a slab in our DFT code, 3 runs (120 to 240 atoms): 56 to 1,129 s each on 16 vCPUs (AMD EPYC).", "r²SCAN+rVV10 single point of a slab in our DFT code (240 atoms): 419 s on 60 vCPUs (Intel Xeon).", "r²SCAN+rVV10 single point of a slab in our DFT code, 2 runs (120 atoms): 108 to 204 s each on 16 vCPUs (AMD EPYC, Intel Xeon)."]}